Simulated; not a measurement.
{"formula": "Sc2CoNiGa10", "space_group": "P4/mmm", "property": "orbital make-up of the electronic states", "method": {"name": "r²SCAN, with Löwdin's projections of the states", "program": "our DFT code", "known_error": "In our tests on 61 crystals, our DFT code and VASP agreed within 0.05 eV on a centre and 1 point on a share nine times in ten, but another choice of orbitals often changes a share by 10 to 60% of itself, and typically moves a centre by 0.1 eV, or by 0.3 for an early metal's d and 0.7 for a metal's p."}, "notes": ["Our DFT code projects the states on free atoms' orbitals, made orthogonal by Löwdin's method, and our own script averages over energy, so counts and shares are approximate.", "A shell's centre is the mean energy of the middle 80% of its filled states, over all its element's atoms, and its marks are the means around their 10% and 90% points. Its count includes its share of the bonds, so a formally empty shell has one too.", "Energies are from the Fermi level, and states are counted down to −12 eV, or −17 for Sc 3d, Ga 4s and Ga 4p. A shell may have gaps between its marks, so its centre is a mean and needn't be a level. Weight in a distant band can pull a mark far out, and the centre too.", "Densities of states are of both spins, and are converged to about 5%, except beside narrow peaks and in dips. Those at the Fermi level are averaged over about 0.1 eV, so beside a steep edge they take in its tail.", "The rest of the states lies in shells that aren't named, such as most elements' outer s, or in no orbital, as between the atoms. Most metals' empty p shells aren't projected on, so their neighbours' counts and shares take in part of that weight.", "The d shell of Sc is wide enough to take in part of the neighbours' states, so its weight in the filled states and at the Fermi level can be too high."], "structure": {"cell": {"a": 4.118, "c": 13.074}, "sites": [["Sc", "2g", 0, 0, 0.2487], ["Co", "1a", 0, 0, 0], ["Ni", "1b", 0, 0, 0.5], ["Ga", "2h", 0.5, 0.5, 0.2509], ["Ga", "4i", 0, 0.5, 0.0982], ["Ga", "4i", 0, 0.5, 0.3998]], "relaxed_in": "r²SCAN", "starting_structure": "a guess, made by putting other elements into another crystal's structure, and relaxing or resizing it with learned potentials"}, "values": {"filled_shells": {"Sc 3d": {"electrons_per_atom": 2.1, "centre_eV": -2.56, "lower_mark_eV": -6.7, "upper_mark_eV": -0.5}, "Co 3d": {"electrons_per_atom": 8.0, "centre_eV": -1.95, "lower_mark_eV": -3.6, "upper_mark_eV": -0.9}, "Ni 3d": {"electrons_per_atom": 8.9, "centre_eV": -2.79, "lower_mark_eV": -4.1, "upper_mark_eV": -1.6}, "Ga 4s": {"electrons_per_atom": 1.1, "centre_eV": -6.93, "lower_mark_eV": -10.4, "upper_mark_eV": -2.9}, "Ga 4p": {"electrons_per_atom": 2.1, "centre_eV": -4.15, "lower_mark_eV": -9.0, "upper_mark_eV": -1.1}}, "states_at_the_fermi_level_per_eV_per_atom": 0.25, "mean_states_per_eV_per_atom_in_ranges_from_the_fermi_level": {"−1.5 to 0 eV": 0.39, "−0.3 to 0 eV": 0.26, "0 to 0.3 eV": 0.32, "0 to 1.5 eV": 0.4}, "shares_at_the_fermi_level_percent": {"Ga 4p": 42, "Sc 3d": 22, "Co 3d": 15, "Ga 4s": 11, "Ni 3d": 8, "the rest": 3}, "states_at_the_fermi_level_per_eV_per_atom_of_its_element": {"Sc 3d": 0.38, "Co 3d": 0.53, "Ni 3d": 0.27, "Ga 4s": 0.038, "Ga 4p": 0.15}}, "ground_state": {"method": "r²SCAN", "program": "our DFT code", "energy_above_hull_meV_per_atom": 0, "magnetic_order": "none"}, "notes_on_the_results": {"notes": ["Within 1.5 eV of the Fermi level the density of states, per eV and atom and averaged over about 0.1 eV, is highest (0.80) at the lower end of that range. Within 1.5 eV of the Fermi level it is lowest (0.24) at −0.10 eV."]}, "run_times": {"this_property": ["Our DFT code, r²SCAN single point with density of states (14 atoms, 243 k-points, 1,280-point k-mesh for the density of states): 24 s on 16 vCPUs (AMD EPYC)."]}}